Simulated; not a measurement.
{"formula": "SiAsSe", "space_group": "Pnna", "property": "orbital make-up of the electronic states", "method": {"name": "r²SCAN+rVV10, with Löwdin's projections of the states", "program": "our DFT code", "known_error": "In our tests on 61 crystals, our DFT code and VASP agreed within 0.05 eV on a centre and 1 point on a share nine times in ten, but another choice of orbitals often changes a share by 10 to 60% of itself, and typically moves a centre by 0.1 eV, or by 0.3 for an early metal's d and 0.7 for a metal's p."}, "notes": ["Our DFT code projects the states on free atoms' orbitals, made orthogonal by Löwdin's method, and our own script averages over energy, so counts and shares are approximate.", "A shell's centre is the mean energy of the middle 80% of its filled states, over all its element's atoms, and its marks are the means around their 10% and 90% points. Its count includes its share of the bonds, so a formally empty shell has one too.", "Energies are from the valence-band top, and states are counted down to −17 eV. A shell may have gaps between its marks, so its centre is a mean and needn't be a level. Weight in a distant band can pull a mark far out, and the centre too.", "The shares of the highest filled and the lowest empty state are means over any states that are degenerate with them. Those within 0.3 eV can differ, since a flatter band nearby can outweigh that state.", "The rest of the states lies in shells that aren't named, such as most elements' outer s, or in no orbital, as between the atoms.", "These states are calculated without spin–orbit coupling, which would split Se 4p.", "The remaining notes are on the crystal's structure and ground state.", "The gap in r²SCAN+rVV10 is typically 20 to 30% too narrow, by our tests."], "structure": {"cell": {"a": 4.948, "b": 9.898, "c": 12.035}, "sites": [["Si", "4c", 0.25, 0, 0.2348], ["Si", "4d", 0.702, 0.25, 0.25], ["As", "8e", 0.0729, 0.5889, 0.8642], ["Se", "8e", 0.0638, 0.6531, 0.3846]], "relaxed_in": "r²SCAN+rVV10", "starting_structure": "a guess, made by putting other elements into another crystal's structure, and relaxing or resizing it with learned potentials"}, "values": {"filled_shells": {"Si 3p": {"electrons_per_atom": 2.4, "centre_eV": null, "lower_mark_eV": null, "upper_mark_eV": -1.4}, "As 4s": {"electrons_per_atom": 1.7, "centre_eV": -9.86, "lower_mark_eV": -12.2, "upper_mark_eV": -3.0}, "As 4p": {"electrons_per_atom": 3.4, "centre_eV": -2.53, "lower_mark_eV": -7.1, "upper_mark_eV": -0.5}, "Se 4p": {"electrons_per_atom": 4.4, "centre_eV": -2.61, "lower_mark_eV": -6.1, "upper_mark_eV": -0.5}}, "shares_within_0.3_eV_of_the_valence_band_top_percent": {"Se 4p": 51, "As 4p": 38, "Si 3p": 4, "As 4s": 4, "the rest": 3}, "shares_within_0.3_eV_of_the_conduction_band_bottom_percent": {"As 4p": 36, "Si 3p": 24, "Se 4p": 16, "As 4s": 5, "the rest": 19}, "shares_of_the_highest_filled_state_percent": {"Se 4p": 57, "As 4p": 34, "As 4s": 4, "Si 3p": 2, "the rest": 3}, "shares_of_the_lowest_empty_state_percent": {"As 4p": 28, "Si 3p": 25, "Se 4p": 15, "As 4s": 9, "the rest": 23}}, "ground_state": {"method": "r²SCAN+rVV10", "program": "our DFT code", "energy_above_hull_meV_per_atom": 0, "magnetic_order": "none"}, "notes_on_the_results": {"notes": ["Part of Si 3p lies far down, among the s bands, which pull its lower mark down to −12.7 eV, and can pull its centre too, which comes out at −4.93 eV, so neither is given as a value."]}, "run_times": {"this_property": ["Our DFT code, r²SCAN+rVV10 single point with density of states (24 atoms, 45 k-points, 330-point k-mesh for the density of states): 68 s on 16 vCPUs (AMD EPYC)."]}}